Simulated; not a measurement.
{"property": "local vibrational modes of a defect", "host": "zinc-blende GaP", "formula": "GaP", "defect": "O on a site of P paired with Zn on a site of Ga", "symbol": "O_P–Zn_Ga", "charge": "0", "space_group_of_the_host": "F-43m", "series": ["Local modes of O on a site of P paired with another defect, in zinc-blende GaP", "Local modes of O_P–Zn_Ga in zinc-blende GaP, by charge", "Local modes of O_P–Zn_Ga(0) across hosts"], "method": "Every value is calculated by DFT, and not measured, in the plane-wave PAW program VASP 6.6.1, and is in the meta-GGA r²SCAN unless it's under another method's name. The cell has 64 sites, on the lattice of r²SCAN in our DFT code, with a shifted 2×2×2 k-mesh, a cutoff of 500 eV and the PAW files Ga_d_GW, O_GW_new, P_GW and Zn_GW. Each run began with a rough one in PBEsol. The form and spin that it starts from were the lowest at this charge in HSE06, in a search of many sites, shapes and spins in our DFT code, on an earlier build, in which this charge is stable for some Fermi levels. That leaves out states whose carrier spreads into the host's bands. Such a search misses a lower form in about 4% of cases. r²SCAN relaxed that start, and moved the light atom (O#1) by ±0.02 Å along three axes. The other force constants began as the perfect supercell's in r²SCAN, with guessed springs for new bonds. Those that a local mode needs were then calculated, by further moves along it, until at least 95% of it lay along calculated moves. That analysis is by our own code. To compare methods, r²SCAN, the screened hybrid HSE06 and the GGAs PBEsol and RPBE were each set to relax the defect in a cell of 64 sites with one k-point, and to move it there along the highest of those modes, up to three (only the highest of a degenerate set), allowing for a small change in their shape. All keep that one lattice. Each method's own would change its values. There is no dispersion term, spin–orbit coupling, temperature or zero-point expansion of the lattice.", "lab_check": "For modes of heavier atoms, r²SCAN passed a check against 45 measured lines in semiconductors, with none in an oxide. It found no mode for one. Its harmonic values of the rest were 2.0% off on average and 9% at worst, and its changes between defects in one host were 8% off, with the right sign in 269 of the 270 that were over 3%. HSE06 was about 2% off, and PBEsol and RPBE 3 to 4% too low. Over both H and heavier atoms, 45 isotope shifts were 4.6% off. Most of the measured lines were read in abstracts, reviews and tables, and no mode in a gap of the host's bands was among them.", "known_error": "No larger cell was tried in this host. In silicon, a cell of this size with this k-mesh mostly gave wavenumbers up to 3% lower than one of 216 sites, and another structure for H beside Pt or Ag. Harder PAW files at 950 eV changed 115 defects' modes by 0.5% on average and 7% at most. Moving every atom changed three defects' by at most 0.2%. A mode near a band's edge can count as local in one cell and not in another, and one can be missed if it's weakly localised, above all in a gap, or if it lies mostly on a displaced neighbour. Under 1,000 cm⁻¹ HSE06's values, which come from its forces, are now and then rough. ", "definitions": "A local mode here lies outside the perfect crystal's phonon bands (over 1% above their top, or in a gap and 2.5% clear of them), and has at least 30% of its kinetic energy on the light atoms and their neighbours. The defect's other atoms may have modes of their own, which are given apart, and only where they were calculated and lie over 2% above the bands. The point group is that of the atoms within about 3 Å of the defect, to 0.05 Å. Modes that it makes degenerate are given as one, at their mean, since the cell's shape and its k-points can split them, and can lower the point group too. Wavenumbers are harmonic unless they're called anharmonic, and are for each element's commonest isotope. Whether a mode shows in infrared absorption or Raman scattering isn't calculated. A light atom's force constants and own wavenumbers are with every other atom held, along its three principal axes, and aren't lines of a spectrum. Its quartiles are those of the wavenumbers among which its kinetic energy along that axis is shared once all atoms move. Inside the host's bands these are rough, since they rest mostly on the perfect crystal's force constants, and are no sharp lines. A small v is a vacancy.", "structure_in_r²SCAN": {"shape": "One O lies 0.43 Å from a 4-fold site of P, with 3 Ga at 2.02 Å. One Zn lies 0.36 Å from a 4-fold site of Ga, with 3 P at 2.29 Å. Those two atoms are 3.15 Å apart.", "point_group": "C3v", "atoms_Å": {"O#1": "0.000 0.000 0.000", "Ga#2": "1.407 -1.024 1.024", "Ga#3": "-1.025 -1.024 -1.409", "Ga#4": "-1.024 1.409 1.024", "Zn#5": "1.815 1.818 -1.817"}, "largest_force_left_eV/Å": 0.005}, "electrons_in_r²SCAN": {"net_spin_μB": 0, "least_gap_within_one_spin_at_the_k_point_eV": 1.68, "energies_of_other_net_spins_above_it_unrelaxed_with_64_sites_and_one_k_point_eV": {"2 μB": 1.86}}, "top_of_the_host's_phonon_bands_in_r²SCAN": "398 cm⁻¹, from the force constants of a perfect cell of 216 sites. Those lack the long-range field of the longest longitudinal optical waves, which may lie higher, or in a gap. Without that field a gap among the optical bands can also close, and a mode in it then isn't listed.", "local_modes": [{"r²SCAN_wavenumber_cm⁻¹": 419, "degeneracy": 2, "split_in_this_cell_into_cm⁻¹": [420, 419], "lies": "5% above the host's phonon bands, but so near them that the longest longitudinal optical waves, which the cell lacks, may reach it", "shares_of_its_kinetic_energy": {"O#1": 0.77}, "isotopes_in_r²SCAN": [{"change": "¹⁸O in place of ¹⁶O at O#1", "wavenumber_cm⁻¹": 403, "shift_cm⁻¹": -15.9}], "by_method_with_64_sites_and_one_k_point_cm⁻¹": {"r²SCAN": 419, "HSE06": 427, "PBEsol": 411, "RPBE": 401}, "methods'_range_as_%_of_their_mean": 6.1}, {"r²SCAN_wavenumber_cm⁻¹": 278, "degeneracy": 1, "lies": "in the gap between the host's phonon bands, from 255 to 329 cm⁻¹", "shares_of_its_kinetic_energy": {"O#1": 0.66, "Ga#2": 0.06, "Ga#3": 0.06, "Ga#4": 0.06}, "moves_for_a_longest_of_1": {"O#1": "0.58 0.58 -0.58", "Ga#2": "0.01 -0.10 0.10", "Ga#3": "-0.10 -0.10 -0.01", "Ga#4": "-0.10 0.01 0.10", "Zn#5": "0.03 0.04 -0.04"}, "changes_of_bonds_with_those_moves": {"O#1–Ga#2": 0.29, "O#1–Ga#3": 0.3, "O#1–Ga#4": 0.3}, "direction_of_O#1's_move": "0° from a ⟨111⟩ direction", "isotopes_in_r²SCAN": [{"change": "¹⁸O in place of ¹⁶O at O#1", "wavenumber_cm⁻¹": 268, "shift_cm⁻¹": -10.1}], "by_method_with_64_sites_and_one_k_point_cm⁻¹": {"r²SCAN": 275, "HSE06": 284, "PBEsol": 267, "RPBE": 269}, "methods'_range_as_%_of_their_mean": 6.5}], "light_atoms_in_r²SCAN": [{"atom": "O#1", "neighbours_Å": {"Ga#2": 2.019, "Ga#3": 2.02, "Ga#4": 2.021}, "principal_axes": [{"axis": "0.82 -0.39 0.43", "force_constant_eV/Å²": 9.33, "own_wavenumber_cm⁻¹": 398, "quartiles_cm⁻¹": [420, 420, 420]}, {"axis": "0.02 -0.72 -0.69", "force_constant_eV/Å²": 9.28, "own_wavenumber_cm⁻¹": 397, "quartiles_cm⁻¹": [420, 420, 420]}, {"axis": "-0.58 -0.58 0.58", "force_constant_eV/Å²": 4.02, "own_wavenumber_cm⁻¹": 261, "quartiles_cm⁻¹": [230, 280, 280]}]}], "bonds_by_method_with_64_sites_and_one_k_point_Å": {"mean from O#1 to Ga#2, Ga#3 and Ga#4": {"r²SCAN": 2.02, "HSE06": 2.015, "PBEsol": 2.019, "RPBE": 2.046}}, "host_crystal": {"primitive_cell_Å": ["2.7260 -2.7260 0.0000", "-2.7260 0.0000 -2.7260", "2.7260 2.7260 0.0000"], "supercell_matrices": {"64 sites": [[-2, -4, -2], [-2, 0, 2], [-2, 0, -2]]}}, "run_times": ["r²SCAN relaxation, force constants and local modes, in VASP, in the small cell, on a 2×2×2 k-mesh (64 atoms): 5,600 s on 32 vCPUs (AMD EPYC).", "r²SCAN relaxation and displacements, in VASP, in the small cell (64 atoms): 1,271 s on 16 vCPUs (AMD EPYC).", "HSE06 relaxation and displacements, in VASP, in the small cell (64 atoms): 1,944 s on 32 vCPUs (AMD EPYC).", "PBEsol relaxation and displacements, in VASP, in the small cell (64 atoms): 374 s on 16 vCPUs (AMD EPYC).", "RPBE relaxation and displacements, in VASP, in the small cell (64 atoms): 511 s on 16 vCPUs (AMD EPYC).", "r²SCAN single point at another spin, in VASP, in the small cell (64 atoms): 195 s on 16 vCPUs (AMD EPYC)."]}